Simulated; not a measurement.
{"material": "P-4m2 InGaSb₂(100) [zincblende (110)] on P4₂/mnm SnO₂(110)", "family": "junctions of semiconductors and insulators", "design": {"substrate": "SnO2", "film": "InGaSb2", "fit": 1}, "method": "One abrupt interface between two stoichiometric slabs in vacuum, at 0 K, with the film strained to the substrate. Indices are on the axes of each space group's standard setting. Each crystal was relaxed beforehand in r²SCAN+rVV10 in VASP. The learned potential PET-MAD ranked its faces and endings, and with D3 chose the arrangement, and but for magnetic metals and some other magnets set the film's thinning and inner displacements and each slab's far face, which DFT holds as they are. r²SCAN+rVV10 in our DFT code (PAW, 480 eV, dipole correction) relaxed up to 6 Å on each side of the interface, and the same atoms of each slab alone, for up to three pairs of endings. The values are those of the pair with the highest work of separation less the cost of its two cuts, which is the potential's less what the bare slabs gain in DFT. Band edges are those of the unstrained bulk crystals in HSE06, plus any spin–orbit shift from r²SCAN in VASP, lined up by the atoms' potentials in each slab's middle, and followed to the interface along any field there.", "check_against_measurements": {"summary": "The valence offsets were compared with published measurements on 103 pairs, whatever face was measured, and the conduction offsets on 40, many of them derived from measured gaps. They were 0.91 and 0.93 eV off (root mean square). Half of the valence offsets were within 0.38 eV, but 19 missed by over 1 eV, and the worst by 3.9 eV. Sorted afterwards, those with a face that is said to be made neutral by a partly filled plane, or with a warning of a field, did no better than predicting no change, and those with a gap of over 6 eV were about 1.2 eV off. The work and the dipole are unchecked. About a fifth of the library was added after this comparison: most of its magnets, ordered alloys and semimetals, every crystal of over 24 atoms, and those with Pr, Nd or a noble gas.", "properties": {"valence offset": {"bar": "missed, with a mean error in a change of 0.92 eV, against a bar of 0.35 and 1.76 for predicting no change", "least_change_taken_as_resolved": "0.95 eV"}, "conduction offset": {"bar": "missed, with a mean error in a change of 0.70 eV, against a bar of 0.35 and 1.42 for predicting no change", "least_change_taken_as_resolved": "0.95 eV"}}}, "warnings": ["Under this face, InGaSb₂'s ordered cell has planes with unlike shares of In and Ga, where a random alloy's are alike. So its bare levels and the values belong to this ordering and ending, and needn't be the alloy's.", "InGaSb₂ is a small ordered cell, which stands for a crystal whose mixed atoms are usually disordered. Its gap and band edges may differ from a random one's by a few tenths of an eV.", "Nothing tests how far the two crystals would react in time, or whether this interface could be grown. Other faces, endings or oxygen contents can give very different values."], "caution": "Some of these results are doubtful; see the notes after them.", "substrate": {"formula": "SnO2", "space_group": "P4_2/mnm", "lattice_lengths_A": [4.752, 4.752, 3.205], "face": "(110)", "cells_in_the_ending": 1, "outer_planes_before_relaxing": "O, Sn₂O₂ at 1.3 Å, O at 2.6 Å", "on_the_relaxed_bare_face": "each element's outermost atom lies at a depth of 0.0 Å for O and 1.2 Å for Sn", "hse06_gap_eV": 2.85, "r2scan_rvv10_gap_without_spin_orbit_coupling_eV": 1.75, "spin_orbit_coupling_included": true, "bare_ionisation_energy_eV": 9.12, "bare_electron_affinity_eV": 6.27}, "film": {"formula": "InGaSb2", "space_group": "P-4m2", "lattice_lengths_A": [4.445, 4.445, 6.388], "face": "(100)", "cells_in_the_ending": 1, "outer_planes_before_relaxing": "GaSb, InSb at 2.2 Å", "on_the_relaxed_bare_face": "each element's outermost atom lies at a depth of 0.0 Å for Sb, 0.9 Å for Ga and 2.4 Å for In", "note": "The lattice lengths are the unstrained crystal's, and the bare levels the strained film's.", "hse06_gap_eV": 0.11, "r2scan_rvv10_gap_without_spin_orbit_coupling_eV": 0.06, "spin_orbit_coupling_included": true, "bare_ionisation_energy_eV": 4.61, "bare_electron_affinity_eV": 4.49}, "fit": "3 cells of InGaSb₂(100) on 4 of SnO₂(110), with [001] along [001], in 86.1 Å² and 204 atoms; the film is strained by +0.8% and +0.3% in the plane and −0.2% along its normal", "values": {"valence_offset_eV": 3.07, "conduction_offset_eV": 0.33, "work_of_separation_J_per_m2": 0.95, "shortest_distance_across_A": 1.93, "interface_dipole_eV": -1.44, "alignment": "a broken gap (type III), with the lower conduction edge in SnO₂ and the higher valence edge in InGaSb₂"}, "standard_errors": {"work_of_separation_J_per_m2": 0.01, "valence_offset_eV": 0.22, "conduction_offset_eV": 0.22, "interface_dipole_eV": 0.2, "shortest_distance_across_A": 0.1}, "definitions": {"valence_offset_eV": "The film's valence edge less the substrate's.", "conduction_offset_eV": "The film's conduction edge less the substrate's.", "work_of_separation_J_per_m2": "The energy to part the interface into two relaxed slabs, with the film still strained.", "shortest_distance_across_A": "The shortest distance between an atom of the substrate and one of the film.", "interface_dipole_eV": "How far joining raises the film's levels against the substrate's, from where a common vacuum level puts them.", "standard_errors": "Rough allowances for tied endings, a field in a slab, charge in r²SCAN's bands or a semimetal's gap on the k-mesh. They aren't statistical, and leave out the method's own error."}, "search": ["the learned potential PET-MAD, with D3's dispersion, relaxed 32 placings of 2 pairs of endings, and has a work of separation of 1.02 J/m² for this one", "SnO₂ ends, before relaxing and in one cell of its face, in O, Sn₂O₂ at 1.3 Å, O at 2.6 Å", "InGaSb₂ ends, before relaxing and in one cell of its face, in GaSb, InSb at 2.2 Å", "InGaSb₂'s indices are on its ordered cell's axes, and its (100) is the (110) face of its parent zincblende"], "other_endings": ["in the same DFT with InGaSb₂ ending in InSb, GaSb at 2.2 Å, which ranks 0.03 J/m² behind: valence offset +3.23 eV, conduction offset +0.49 eV, dipole −1.43 eV and work of separation 0.93 J/m², with a bare ionisation energy of 4.46 eV for InGaSb₂ and Sb–O nearest across (its joined cell's furthest atom, of In, moved 0.27 Å; less sure, for a field in a slab and charge in r²SCAN's own bands)", "another pair of endings ties with the first, in this ranking or in the potential's alone, so its values could have come first"], "bonding": "shortest distance across 1.93 Å (Ga–O, the film's atom first); contacts within 1.17 times their covalent radii and 0.7 Å of both atoms' shortest: Ga–O 2.3 per nm² at 1.93 Å, Sb–O 2.3 per nm² at 2.10 Å, Ga–Sn 1.2 per nm² at 2.69 Å, Sb–Sn 1.2 per nm² at 2.90 Å", "structure": {"cell_A": [[6.41, 0.0, 0.0], [0.0, 13.441, 0.0], [0.0, 0.0, 56.0]], "symbols": "O Sn Sn O O O O Sn Sn O O O O Sn Sn O O O O Sn Sn O O O O Sn Sn O O O O Sn Sn O O O O Sn Sn O O O O Sn Sn O O O O Sn Sn O O O O Sn Sn O O O O Sn Sn O O O O Sn Sn O O O O Sn Sn O O O O Sn Sn O O O O Sn Sn O O O O Sn Sn O O O O Sn Sn O O O O Sn Sn O O O O Sn Sn O O O O Sn Sn O O O O Sn Sn O O O O Sn Sn O O O O Sn Sn O O O O Sn Sn O O O In Sb Ga Sb In Sb Ga Sb In Sb Ga Sb In Sb Ga Sb In Sb Ga Sb In Sb Ga Sb In Sb Ga Sb In Sb Ga Sb In Sb Ga Sb In Sb Ga Sb In Sb Ga Sb In Sb Ga Sb In Sb Ga Sb In Sb Ga Sb In Sb Ga Sb", "substrate_atoms": 144, "positions_from_the_learned_potential_A": [[6.41, 6.72, 7.43], [6.41, 3.36, 8.87], [1.6, 6.72, 8.6], [1.6, 2.11, 8.6], [1.6, 4.6, 8.6], [0.0, 6.72, 10.04], [6.41, 3.36, 10.86], [6.41, 13.44, 12.09], [1.6, 3.36, 12.18], [1.6, 5.4, 12.14], [1.6, 1.31, 12.14], [0.0, 3.36, 13.44], [0.0, 0.0, 14.18], [0.0, 3.36, 15.49], [1.6, 0.0, 15.49], [1.6, 2.05, 15.49], [1.6, 4.67, 15.49], [0.0, 0.0, 16.8], [0.0, 3.36, 17.54], [0.0, 0.0, 18.85], [1.6, 3.36, 18.85], [1.6, 5.41, 18.85], [1.6, 1.31, 18.85], [0.0, 3.36, 20.16], [0.0, 0.0, 20.9], [0.01, 3.36, 22.19], [1.58, 0.0, 22.17], [1.6, 2.06, 22.23], [1.6, 4.67, 22.22], [0.02, 0.0, 23.59], [0.06, 3.33, 24.28], [6.38, 0.01, 25.69], [1.59, 3.37, 25.66], [1.58, 5.44, 25.75], [1.64, 1.31, 25.74], [6.32, 3.5, 26.93], [6.41, 0.0, 7.43], [6.41, 10.08, 8.87], [1.6, 13.44, 8.6], [1.6, 8.83, 8.6], [1.6, 11.32, 8.6], [0.0, 13.44, 10.04], [6.41, 10.08, 10.86], [6.41, 6.72, 12.09], [1.6, 10.08, 12.18], [1.6, 12.12, 12.14], [1.6, 8.03, 12.14], [0.0, 10.08, 13.44], [0.0, 6.72, 14.18], [0.0, 10.08, 15.49], [1.6, 6.72, 15.49], [1.6, 8.77, 15.49], [1.6, 11.39, 15.49], [0.0, 6.72, 16.8], [0.0, 10.08, 17.54], [0.0, 6.72, 18.85], [1.6, 10.08, 18.85], [1.6, 12.13, 18.85], [1.6, 8.03, 18.85], [0.0, 10.08, 20.16], [0.0, 6.72, 20.9], [0.01, 10.08, 22.19], [1.62, 6.72, 22.15], [1.6, 8.77, 22.22], [1.6, 11.39, 22.22], [0.04, 6.72, 23.44], [0.06, 10.13, 24.29], [0.03, 6.73, 25.41], [1.59, 10.08, 25.67], [1.64, 12.15, 25.75], [1.58, 8.01, 25.75], [6.32, 9.96, 26.93], [3.2, 6.72, 7.43], [3.2, 3.36, 8.87], [4.81, 6.72, 8.6], [4.81, 2.11, 8.6], [4.81, 4.6, 8.6], [3.21, 6.72, 10.04], [3.2, 3.36, 10.86], [3.2, 13.44, 12.09], [4.81, 3.36, 12.18], [4.81, 5.4, 12.14], [4.81, 1.31, 12.14], [3.2, 3.36, 13.44], [3.2, 0.0, 14.18], [3.2, 3.36, 15.49], [4.81, 0.0, 15.49], [4.81, 2.05, 15.49], [4.81, 4.67, 15.49], [3.2, 0.0, 16.8], [3.2, 3.36, 17.54], [3.2, 0.0, 18.85], [4.81, 3.36, 18.85], [4.81, 5.41, 18.85], [4.81, 1.31, 18.85], [3.2, 3.36, 20.16], [3.2, 0.0, 20.9], [3.19, 3.36, 22.19], [4.82, 0.0, 22.2], [4.81, 2.06, 22.28], [4.81, 4.66, 22.28], [3.17, 0.0, 23.45], [3.14, 3.43, 24.29], [3.18, 0.01, 25.41], [4.81, 3.37, 25.45], [4.88, 5.42, 25.47], [4.72, 1.32, 25.49], [3.28, 3.29, 26.92], [3.2, 0.0, 7.43], [3.2, 10.08, 8.87], [4.81, 13.44, 8.6], [4.81, 8.83, 8.6], [4.81, 11.32, 8.6], [3.21, 13.44, 10.04], [3.2, 10.08, 10.86], [3.2, 6.72, 12.09], [4.81, 10.08, 12.18], [4.81, 12.12, 12.14], [4.81, 8.03, 12.14], [3.2, 10.08, 13.44], [3.2, 6.72, 14.18], [3.2, 10.08, 15.49], [4.81, 6.72, 15.49], [4.81, 8.77, 15.49], [4.81, 11.39, 15.49], [3.2, 6.72, 16.8], [3.2, 10.08, 17.54], [3.2, 6.72, 18.85], [4.81, 10.08, 18.85], [4.81, 12.13, 18.85], [4.81, 8.03, 18.85], [3.2, 10.08, 20.16], [3.2, 6.72, 20.9], [3.19, 10.08, 22.19], [4.8, 6.72, 22.19], [4.81, 8.78, 22.28], [4.81, 11.38, 22.28], [3.18, 6.72, 23.55], [3.14, 10.02, 24.29], [3.24, 6.73, 25.61], [4.81, 10.09, 25.45], [4.72, 12.13, 25.5], [4.88, 8.04, 25.46], [3.28, 10.17, 26.92], [1.82, 6.72, 47.82], [0.36, 8.96, 48.57], [5.53, 8.96, 46.2], [4.04, 6.72, 46.15], [2.27, 6.73, 43.93], [0.57, 8.97, 43.93], [5.48, 8.97, 41.71], [3.99, 6.73, 41.71], [2.27, 6.73, 39.5], [0.57, 8.97, 39.5], [5.48, 8.97, 37.28], [3.99, 6.73, 37.28], [2.27, 6.73, 35.06], [0.57, 8.97, 35.06], [5.49, 8.95, 32.85], [4.02, 6.73, 32.86], [2.51, 6.73, 30.52], [0.71, 8.89, 30.71], [5.63, 9.16, 28.58], [4.27, 6.74, 28.32], [1.82, 11.2, 47.82], [0.36, 0.0, 48.57], [5.53, 0.0, 46.2], [4.04, 11.2, 46.15], [2.27, 11.21, 43.93], [0.57, 0.01, 43.93], [5.48, 0.01, 41.71], [3.99, 11.21, 41.71], [2.27, 11.21, 39.5], [0.57, 0.01, 39.5], [5.48, 0.01, 37.28], [3.99, 11.21, 37.28], [2.27, 11.21, 35.06], [0.57, 0.01, 35.06], [5.41, 0.01, 32.9], [3.98, 11.2, 32.83], [2.1, 11.27, 30.73], [0.36, 0.01, 30.62], [5.51, 0.02, 28.22], [3.93, 11.19, 28.62], [1.82, 2.24, 47.82], [0.36, 4.48, 48.57], [5.53, 4.48, 46.2], [4.04, 2.24, 46.15], [2.27, 2.25, 43.93], [0.57, 4.49, 43.93], [5.48, 4.49, 41.71], [3.99, 2.25, 41.71], [2.27, 2.25, 39.5], [0.57, 4.49, 39.5], [5.48, 4.49, 37.28], [3.99, 2.25, 37.28], [2.27, 2.25, 35.06], [0.57, 4.49, 35.06], [5.49, 4.51, 32.85], [3.98, 2.26, 32.83], [2.1, 2.19, 30.73], [0.71, 4.58, 30.71], [5.63, 4.32, 28.57], [3.93, 2.29, 28.62]], "relaxed_positions_A": [[6.41, 6.72, 7.43], [6.41, 3.36, 8.87], [1.6, 6.72, 8.6], [1.6, 2.11, 8.6], [1.6, 4.6, 8.6], [0.0, 6.72, 10.04], [6.41, 3.36, 10.86], [6.41, 13.44, 12.09], [1.6, 3.36, 12.18], [1.6, 5.4, 12.14], [1.6, 1.31, 12.14], [0.0, 3.36, 13.44], [0.0, 0.0, 14.18], [0.0, 3.36, 15.49], [1.6, 0.0, 15.49], [1.6, 2.05, 15.49], [1.6, 4.67, 15.49], [0.0, 0.0, 16.8], [0.0, 3.36, 17.54], [0.0, 0.0, 18.85], [1.6, 3.36, 18.85], [1.6, 5.41, 18.85], [1.6, 1.31, 18.85], [0.0, 3.36, 20.16], [0.0, 0.0, 20.9], [0.01, 3.36, 22.2], [1.59, 0.0, 22.19], [1.6, 2.05, 22.21], [1.6, 4.67, 22.2], [0.02, 0.0, 23.57], [0.06, 3.36, 24.27], [6.38, 0.0, 25.67], [1.59, 3.37, 25.66], [1.6, 5.43, 25.75], [1.6, 1.33, 25.72], [6.32, 3.52, 26.94], [6.41, 0.0, 7.43], [6.41, 10.08, 8.87], [1.6, 13.44, 8.6], [1.6, 8.83, 8.6], [1.6, 11.32, 8.6], [0.0, 13.44, 10.04], [6.41, 10.08, 10.86], [6.41, 6.72, 12.09], [1.6, 10.08, 12.18], [1.6, 12.12, 12.14], [1.6, 8.03, 12.14], [0.0, 10.08, 13.44], [0.0, 6.72, 14.18], [0.0, 10.08, 15.49], [1.6, 6.72, 15.49], [1.6, 8.77, 15.49], [1.6, 11.39, 15.49], [0.0, 6.72, 16.8], [0.0, 10.08, 17.54], [0.0, 6.72, 18.85], [1.6, 10.08, 18.85], [1.6, 12.13, 18.85], [1.6, 8.03, 18.85], [0.0, 10.08, 20.16], [0.0, 6.72, 20.9], [0.01, 10.08, 22.2], [1.62, 6.72, 22.17], [1.6, 8.77, 22.2], [1.6, 11.39, 22.21], [0.03, 6.72, 23.47], [0.06, 10.09, 24.27], [0.03, 6.72, 25.44], [1.59, 10.08, 25.66], [1.6, 12.12, 25.72], [1.6, 8.02, 25.75], [6.32, 9.93, 26.94], [3.2, 6.72, 7.43], [3.2, 3.36, 8.87], [4.81, 6.72, 8.6], [4.81, 2.11, 8.6], [4.81, 4.6, 8.6], [3.21, 6.72, 10.04], [3.2, 3.36, 10.86], [3.2, 13.44, 12.09], [4.81, 3.36, 12.18], [4.81, 5.4, 12.14], [4.81, 1.31, 12.14], [3.2, 3.36, 13.44], [3.2, 0.0, 14.18], [3.2, 3.36, 15.49], [4.81, 0.0, 15.49], [4.81, 2.05, 15.49], [4.81, 4.67, 15.49], [3.2, 0.0, 16.8], [3.2, 3.36, 17.54], [3.2, 0.0, 18.85], [4.81, 3.36, 18.85], [4.81, 5.41, 18.85], [4.81, 1.31, 18.85], [3.2, 3.36, 20.16], [3.2, 0.0, 20.9], [3.19, 3.36, 22.2], [4.82, 0.0, 22.22], [4.8, 2.06, 22.26], [4.81, 4.67, 22.25], [3.18, 0.0, 23.5], [3.14, 3.42, 24.28], [3.18, 0.0, 25.5], [4.81, 3.37, 25.45], [4.85, 5.41, 25.47], [4.77, 1.34, 25.48], [3.27, 3.29, 26.92], [3.2, 0.0, 7.43], [3.2, 10.08, 8.87], [4.81, 13.44, 8.6], [4.81, 8.83, 8.6], [4.81, 11.32, 8.6], [3.21, 13.44, 10.04], [3.2, 10.08, 10.86], [3.2, 6.72, 12.09], [4.81, 10.08, 12.18], [4.81, 12.12, 12.14], [4.81, 8.03, 12.14], [3.2, 10.08, 13.44], [3.2, 6.72, 14.18], [3.2, 10.08, 15.49], [4.81, 6.72, 15.49], [4.81, 8.77, 15.49], [4.81, 11.39, 15.49], [3.2, 6.72, 16.8], [3.2, 10.08, 17.54], [3.2, 6.72, 18.85], [4.81, 10.08, 18.85], [4.81, 12.13, 18.85], [4.81, 8.03, 18.85], [3.2, 10.08, 20.16], [3.2, 6.72, 20.9], [3.19, 10.08, 22.2], [4.8, 6.72, 22.2], [4.81, 8.78, 22.25], [4.8, 11.38, 22.26], [3.18, 6.72, 23.55], [3.14, 10.03, 24.28], [3.23, 6.72, 25.62], [4.81, 10.07, 25.45], [4.77, 12.11, 25.48], [4.85, 8.03, 25.47], [3.27, 10.16, 26.92], [1.84, 6.72, 47.85], [0.38, 8.96, 48.6], [5.55, 8.97, 46.23], [4.07, 6.72, 46.18], [2.3, 6.73, 43.96], [0.6, 8.97, 43.96], [5.51, 8.97, 41.74], [4.02, 6.73, 41.75], [2.3, 6.73, 39.53], [0.6, 8.97, 39.53], [5.51, 8.97, 37.31], [4.02, 6.73, 37.31], [2.3, 6.73, 35.1], [0.6, 8.97, 35.09], [5.51, 8.95, 32.88], [4.03, 6.73, 32.88], [2.5, 6.73, 30.53], [0.7, 8.9, 30.72], [5.62, 9.16, 28.57], [4.27, 6.73, 28.33], [1.84, 11.2, 47.85], [0.38, 0.0, 48.6], [5.55, 0.0, 46.23], [4.07, 11.2, 46.18], [2.3, 11.21, 43.96], [0.6, 0.01, 43.96], [5.51, 0.01, 41.74], [4.02, 11.21, 41.75], [2.3, 11.21, 39.53], [0.6, 0.01, 39.53], [5.51, 0.01, 37.31], [4.02, 11.21, 37.31], [2.3, 11.21, 35.1], [0.6, 0.01, 35.09], [5.46, 0.01, 32.92], [4.01, 11.2, 32.86], [2.13, 11.26, 30.76], [0.4, 0.01, 30.65], [5.52, 0.01, 28.22], [3.92, 11.22, 28.61], [1.84, 2.24, 47.85], [0.38, 4.48, 48.6], [5.55, 4.49, 46.23], [4.07, 2.24, 46.18], [2.3, 2.25, 43.96], [0.6, 4.49, 43.96], [5.51, 4.49, 41.74], [4.02, 2.25, 41.75], [2.3, 2.25, 39.53], [0.6, 4.49, 39.53], [5.51, 4.49, 37.31], [4.02, 2.25, 37.31], [2.3, 2.25, 35.1], [0.6, 4.49, 35.09], [5.51, 4.51, 32.88], [4.02, 2.26, 32.86], [2.13, 2.19, 30.76], [0.7, 4.56, 30.72], [5.62, 4.29, 28.57], [3.92, 2.23, 28.61]], "largest_force_eV_per_A": 0.074}, "notes_on_the_results": {"warnings": ["The slab of SnO₂ carries a field, by which its levels are put 0.33 eV lower at the interface than in its middle. The values are less sure for that.", "r²SCAN inverts InGaSb₂'s bands, at least with spin–orbit coupling, so its shifts are those of its p and s levels at Γ, which were told apart once beforehand. Its edges are less sure for that.", "In r²SCAN's narrower gaps the two crystals' bands overlap, so charge that passes between them may make the offsets too small."]}, "run_times": ["structure search with the learned potential PET-MAD and D3 (204 atoms): 423 s on 16 vCPUs (Intel Xeon).", "r²SCAN+rVV10 potentials and edges of a bulk crystal in our DFT code, 2 runs (4 to 6 atoms): 4 to 6 s each on 16 vCPUs (AMD EPYC, Intel Xeon).", "HSE06 band edges of a bulk crystal in our DFT code, 2 runs (4 to 6 atoms): 5 to 6 s each on 16 vCPUs (AMD EPYC).", "r²SCAN+rVV10 relaxation of a slab in our DFT code, 5 runs (60 to 204 atoms): 50 to 2,120 s each on 16 vCPUs (AMD EPYC, Intel Xeon).", "r²SCAN+rVV10 single point of a slab in our DFT code, 5 runs (60 to 204 atoms): 36 to 393 s each on 16 vCPUs (AMD EPYC, Intel Xeon)."]}